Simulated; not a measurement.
{"formula": "Y3BiO3", "space_group": "C2/m", "property": "Seebeck coefficient against doping and temperature", "of": {"carriers": "electrons"}, "method": {"name": "Boltzmann equation at a constant relaxation time, on HSE06's bands with spin–orbit coupling, as our own script fitted them to its levels and r²SCAN's", "program": "The DFT code and BoltzTraP2 26.3.1", "known_error": "In our tests on 16 doped crystals with gaps under 1 eV in r²SCAN, it missed 66 measured coefficients by 20 μV/K in the median, and nine in ten by under 70. Our checks add no k-points between the lines that a note describes, so a value can occasionally be off by several times what they show, above all where many bands cross near an edge, as in a supercell."}, "notes": ["Each mass is that of one parabolic band with as many electrons and the same conductivity or Seebeck coefficient. Those are of the electrons alone, and count the undoped crystal's own among them.", "While one sign of carrier conducts, the coefficient depends on how the relaxation time changes with energy, and not on its length. The second set of values has scattering in proportion to the density of states, which in doped crystals missed measurements by more, nearly always falling short, and sometimes had the wrong sign.", "The highest power factor is sought among the dopings of 10¹⁷ to 10²¹ per cm³ that give the coefficient the carriers' own sign, and leave the Fermi level within 0.5 eV of the gap.", "Doping only moves the Fermi level in the static crystal's bands, which is crude at 10²¹ per cm³. Phonon drag and polarons are left out, and whether the crystal can be so doped or so heated isn't calculated."], "caution": "Some of these results are doubtful; see the notes after them.", "values": {"net_doping_per_cm3": [1e+18, 1e+19, 1e+20, 1e+21], "seebeck_coefficient_microvolt_per_K": {"300 K": [-684, -486, -289, -97], "600 K": [-72, -523, -337, -136], "900 K": [381, 143, -340, -163]}, "seebeck_coefficient_with_scattering_by_density_of_states_microvolt_per_K": {"300 K": [-671, -473, -281, -124], "600 K": [470, -500, -372, -183], "900 K": [453, 400, -308, -196]}, "seebeck_coefficient_by_axis_microvolt_per_K": {"best conducting": {"300 K": [-675, -476, -278, -78], "600 K": [266, -513, -314, -168], "900 K": [449, 324, -338, -188]}, "second": {"300 K": [-700, -502, -306, -126], "600 K": [-653, -532, -368, -106], "900 K": [-320, -450, -336, -134]}, "third": {"300 K": [-687, -489, -290, -95], "600 K": [-598, -529, -332, -127], "900 K": [-140, -389, -357, -158]}}, "conductivity_over_relaxation_time_1e18_per_ohm_m_s": {"300 K": [0.013, 0.13, 1.3, 11], "600 K": [0.021, 0.11, 1.1, 9.8], "900 K": [0.46, 0.31, 1.0, 9.2]}, "conductivity_over_relaxation_time_by_axis_1e18_per_ohm_m_s": {"best conducting": {"300 K": [0.021, 0.21, 2.1, 16], "600 K": [0.039, 0.16, 1.5, 13], "900 K": [1.3, 0.7, 1.4, 13]}, "second": {"300 K": [0.012, 0.12, 1.2, 12], "600 K": [0.018, 0.13, 1.2, 13], "900 K": [0.094, 0.16, 1.3, 11]}, "third": {"300 K": [0.0054, 0.054, 0.53, 4.6], "600 K": [0.0053, 0.045, 0.44, 4.0], "900 K": [0.039, 0.056, 0.4, 3.6]}}, "undoped_seebeck_coefficient_microvolt_per_K": {"600 K": 543, "900 K": 394}, "undoped_seebeck_coefficient_with_scattering_by_density_of_states_microvolt_per_K": {"600 K": 640, "900 K": 451}, "undoped_seebeck_coefficient_by_axis_microvolt_per_K": {"best conducting": {"600 K": 634, "900 K": 452}, "second": {"600 K": -374, "900 K": -286}, "third": {"600 K": -61, "900 K": -96}}, "undoped_conductivity_over_relaxation_time_1e18_per_ohm_m_s": {"600 K": 0.033, "900 K": 0.5}, "undoped_conductivity_over_relaxation_time_by_axis_1e18_per_ohm_m_s": {"best conducting": {"600 K": 0.09, "900 K": 1.4}, "second": {"600 K": 0.0071, "900 K": 0.089}, "third": {"600 K": 0.0029, "900 K": 0.039}}, "undoped_carriers_of_each_sign_per_cm3": {"600 K": 3.2e+17, "900 K": 5e+18}, "fermi_level_above_the_conduction_band_bottom_eV": {"300 K": [-0.15, -0.09, -0.03, 0.06], "600 K": [-0.34, -0.22, -0.1, 0.05], "900 K": [-0.41, -0.35, -0.19, 0.02]}, "conductivity_mass_in_electron_masses": {"300 K": [2.2, 2.2, 2.2, 2.6], "600 K": [2.6, 2.6, 2.6, 2.9], "900 K": [2.9, 2.9, 2.9, 3.0]}, "seebeck_mass_in_electron_masses": {"300 K": [4.4, 4.4, 4.3, 3.5], "600 K": [3.2, 3.2, 3.2, 2.7], "900 K": [2.7, 2.7, 2.6, 2.3]}, "highest_power_factor_over_relaxation_time_1e10_W_per_m_K2_s": {"300 K": 14, "600 K": 20, "900 K": 25}, "doping_at_that_power_factor_per_cm3": {"300 K": 4e+20, "600 K": 6e+20, "900 K": 8e+20}, "seebeck_coefficient_at_that_power_factor_microvolt_per_K": {"300 K": -176, "600 K": -187, "900 K": -184}, "gap_of_these_bands_eV": 0.7}, "structure": {"cell": {"a": 13.114, "b": 3.897, "c": 11.737, "beta": 118.43}, "sites": [["Y", "4i", 0.1221, 0, 0.4403], ["Y", "4i", 0.1291, 0, 0.9038], ["Y", "4i", 0.3459, 0, 0.795], ["Bi", "4i", 0.3815, 0, 0.3197], ["O", "4i", 0.0623, 0, 0.1911], ["O", "4i", 0.3108, 0, 0.5922], ["O", "4i", 0.3374, 0, 0.9857]], "relaxed_in": "r²SCAN", "starting_structure": "a guess, made by putting other elements into another crystal's structure, and relaxing or resizing it with learned potentials"}, "ground_state": {"method": "r²SCAN", "program": "dft", "energy_above_hull_meV_per_atom": 36, "magnetic_order": "none"}, "notes_on_the_results": {"notes": ["The bands are r²SCAN's, corrected by a fit to HSE06's own levels at 41 k-points. Near the edges the fit misses a point that is left out of it by about 4 meV, on average.", "The bands have a gap of 0.70 eV, against a gap of 0.47 eV in r²SCAN with spin–orbit coupling. HSE06 was made self-consistent on a thin k-mesh, which can widen a narrow gap by about 0.05 eV.", "Within 0.3 eV of their bottom, the conduction bands have minima at a point near k = (0.99, 0.34, 0.01) (2 valleys). Here k is in the reciprocal axes of the conventional cell. Valleys with a barrier of under 15 meV between them count as one. Where two bands cross, the interpolation can make the crossing look like a valley.", "The sums count the calculated bands' states within 1.2 eV of the band edges, with BoltzTraP2's limit on the Fermi function's argument (fd._FD_XMAX) set to 60. For the second set, our script finds the mean squared velocity at each energy in bins of 0.005 meV, on up to eight randomly shifted k-meshes.", "BoltzTraP2 interpolated the bands from 2,046 k-points that symmetry leaves distinct, and misses further points near the edges by about 1 meV. The crystal's lattice planes lie up to 10.3 Å apart, so each k-point near a band edge was put on a line of 16 across the zone, at right angles to those planes. As a check, the sums were repeated with lines of half as many, and with a Fourier series that is smoother from one line to the next, each time with other random shifts. That changes the given tables of Seebeck coefficients and conductivities by 3% or less, with a coefficient's size taken as at least 86 μV/K and at most 500.", "The undoped crystal's own electrons and holes change the coefficient by 10 μV/K or more up to 10¹⁹ per cm³ at 600 K and up to 10²⁰ at 900 K, and the second set's often at heavier doping and lower temperature too. Those values, of which some even have their sign reversed, hang on the gap, and on giving electrons and holes the same relaxation time.", "The undoped values hang on the gap, and the coefficient above all on the assumption that electrons and holes have the same relaxation time. At 300 K so few carriers cross the gap that they aren't given.", "The values without an axis are for grains of all orientations side by side. In so low a symmetry the axes are the conductivity's principal ones, which are found anew at each doping and temperature. It can conduct under 5% as well along the third as it does at best, so the coefficient there is of little use, and a few carriers of the other sign can set it.", "The remaining notes are on the crystal's structure and ground state.", "In r²SCAN, a gap as narrow as this crystal's is often half the real one, or less."]}, "run_times": {"this_property": ["r²SCAN+SOC single point with band energies, 26 runs (14 atoms, 80 k-points): from 18 s (bands at 11 k-points) to 3.2 min (bands at 100 k-points) on 16 vCPUs, summing to 30 min.", "Gaussian-process model of a hybrid's correction to the bands, 3 runs: 2 s each on 4 vCPUs (AMD EPYC), summing to 6 s.", "HSE06+SOC single point with band energies, 3 runs (14 atoms, 24 k-points, light settings): from 2.6 min (bands at 9 k-points) to 3.5 min (bands at 12 k-points) on 16 vCPUs (AMD EPYC), summing to 9.1 min.", "BoltzTraP2, band interpolation and Boltzmann transport (14 atoms, 8 bands, 2,046 irreducible k-points): 2.3 min on 16 vCPUs (AMD EPYC).", "BoltzTraP2, band interpolation and Boltzmann transport, 2 runs (14 atoms, 8 bands): 67 s (2,046 irreducible k-points) and 76 s (1,280 irreducible k-points) on 4 vCPUs.", "BoltzTraP2, band interpolation and search for valleys (14 atoms, 8 bands, 654 irreducible k-points): 30 s on 4 vCPUs (Intel Xeon).", "Together these used 11 vCPU-hours."]}}